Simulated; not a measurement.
{"formula": "SrZnBi2", "space_group": "Pnma", "property": "Bader charges", "method": {"name": "r²SCAN+rVV10, with Bader's analysis of the density", "program": "our DFT code", "known_error": "In our tests on over 100 crystals, our DFT code's and VASP's mean charges of an element differed by 0.01 e in the median, and by about 0.3 e at most, in perchlorates, where our DFT code's match a calculation with all the electrons."}, "notes": ["Sites are numbered by element in the order of the structure's list, and are given only where an element's atoms differ by 0.05 e or more.", "A Bader charge is not an oxidation state: in a salt it's usually smaller, and in an alloy it also counts how the atoms share the space.", "Our own script averages the atoms' charges, and gives any maximum of the density on a bond between two like atoms of a non-metal or metalloid to those atoms.", "Electrons between the atoms, as in an electride, count as an atom's unless the density has a maximum there.", "The values leave out spin–orbit coupling."], "values": {"mean_charges_e": {"Sr": 1.38, "Zn": 0.17, "Bi": -0.77}, "charges_of_unlike_sites_e": {"Bi1": -0.6, "Bi2": -0.95}, "mean_basin_volumes_Å3": {"Sr": 20.6, "Zn": 18.6, "Bi": 39.1}}, "structure": {"cell": {"a": 22.595, "b": 4.551, "c": 4.569}, "sites": [["Sr", "4c", 0.1199, 0.25, 0.2364], ["Zn", "4c", 0.2497, 0.25, 0.7348], ["Bi", "4c", 0.0011, 0.25, 0.7269], ["Bi", "4c", 0.326, 0.25, 0.2359]], "relaxed_in": "r²SCAN+rVV10", "starting_structure": "a guess, made by putting other elements into another crystal's structure, and relaxing or resizing it with learned potentials"}, "ground_state": {"method": "r²SCAN+rVV10", "program": "our DFT code", "energy_above_hull_meV_per_atom": 19, "magnetic_order": "none"}, "notes_on_the_results": {"notes": ["The remaining notes are on the crystal's structure and ground state.", "Spin–orbit coupling takes the ground state's density of states at the Fermi level from 0.10 to 0.13 per eV per atom."]}, "run_times": {"this_property": ["Our DFT code, r²SCAN+rVV10 single point with Bader charges (16 atoms, 216 k-points): 19 s on 16 vCPUs (AMD EPYC)."]}}